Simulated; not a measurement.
{"reaction": "Mo(CH2CHCH2)4 + CH3OH → Mo(CH2CHCH2)3(CH3O) + CH3CHCH2", "what": "Protolysis in the gas: the CH3O of CH3OH takes the place of CH2CHCH2 on Mo, and that leaves with its H.", "abbreviations": {"CH2CHCH2": "allyl"}, "about": "One reaction of two uncharged molecules in the gas. The first is a precursor for atomic layer or chemical vapour deposition, a fragment of one or the product of its earlier exchanges, and the other a co-reactant, etchant, by-product or radical that it may meet. Such reactions run where doses overlap, and are only analogues of those on a surface. The reaction was listed by rule, so the same pair may react faster in another way, and its molecules may never have been made. Each is taken as a monomer, though some, such as BH3 and many of Al's, dimerise. Formulas show which atoms are joined, and no multiple bonds.", "method": {"program": "PySCF 2.15.1, in Gaussian basis sets with density fitting. Elements beyond Kr have scalar-relativistic core potentials, and lighter ones no relativity.", "search": "The learned potential OrbMol-v2 searched each molecule's shapes, conformers and spins. It sought the path from random guesses with the bonds half made, and by drawing the free molecules together, and followed each saddle down on both sides. Isomers of one complex are taken to interconvert freely.", "structures": "The lowest few forms of each molecule and the lowest path's saddles were relaxed in ωB97X-D3(BJ), in def2-TZVP with def2-SVP on C and H. So were that path's intermediates, and the reactants' complex and the deepest one where the potential binds them by over 34 kJ/mol, in one whole spin. That functional also gave the harmonic vibrations (by finite differences), the dipoles, the Mayer bond orders and the Hirshfeld charges, whose free atoms are spherical, spin-restricted Hartree–Fock ones.", "energies": "Single points on those structures in def2-TZVPD, with no counterpoise correction. ωB97M-V is the main method, and each molecule has the spin that is lowest in it. Open shells are unrestricted, and so is a singlet saddle, pair's complex or molecule with a partly filled d shell, where ωB97X-D3(BJ) finds that lower. Those states were tested for stability only in that functional, from which the others start. The d⁰ molecules of Cr, Ru and Os were tested too, unless a doubt says otherwise, but are taken as open shells only where all four functionals prefer that by 8 kJ/mol or more, since exact exchange favours it. Other singlet molecules are restricted and untested. r²SCAN has no exact exchange, and usually puts barriers too low. Spin–orbit coupling is left out, but for the levels of free O, OH and halogen atoms, which are from separate first-order PBE0 runs in our DFT code.", "thermal_terms": "Ideal gases at 1 bar, of rigid rotors with unscaled harmonic vibrations, each in one conformer. The entropy of modes under about 100 cm⁻¹ is damped by Grimme's formula. All the methods share these terms.", "rates": "Transition-state theory from the free reactants over each saddle, with Eckart's tunnelling. That is in series with their meeting, as hard spheres 5 Å across, and with the products' parting, by detailed balance with such a meeting (or for a single product, with its falling apart at kT/h). They're forward rates, in the limit of high pressure, with any complex in a steady state. An error of 10 kJ/mol changes one eightfold at 300 °C. The shared entropies' error can be tenfold too, and isn't in the spread."}, "known_errors": ["Against measurements on small molecules, ωB97M-V missed three of our five marks. Its reaction enthalpies are off by 7 kJ/mol on average (8%) in 27 cases with no transition metal, which passed, and by 20 (24%) in 14 with one, which missed. Its 16 rates of abstraction are off threefold on average, which passed. Its 12 other rates are off twentyfold, and their changes between like cases by 106%, which missed. The worst are its only two of transition metals: Ti(NMe2)4 with NH3 is ten million times too slow, for no known reason, and Fe(CO)4 with H2, which changes spin, 20,000 times too fast. Its 20 activation energies are off by 7 kJ/mol (42%), which missed. In that order CCSD(T), which lacks that Ti case, is off by 6%, 16%, elevenfold, eightfold and 21%. Four more cases have no calculated rate. Nearly all the rates are of silanes and germanes, and none is of Mo, W, Ru, Rh or Ir, nor of an exchange between centres, a silylation, an addition to an oxo or a transfer of O.", "In 47 random cases with a rate, most of them small, a separate search from other random starts gave one over ten times higher in 1 (2%), by 300,000 times, and over ten times lower in 2.", "DFT refines only the potential's lowest saddle for a stage, unless that fails. "], "molecules": {"Mo(CH2CHCH2)4": {"spin": "singlet", "reacting_bonds": ["Mo–C 2.29 Å, order 0.52; summed over that group's 3 donor atoms, 1.93"], "charges_e": ["Mo +0.48"], "dipole_D": 0.01, "symmetry_number": 4}, "CH3OH": {"spin": "singlet", "reacting_bonds": ["H–O 0.96 Å, order 0.98"], "dipole_D": 1.78, "symmetry_number": 1}, "Mo(CH2CHCH2)3(CH3O)": {"spin": "singlet", "reacting_bonds": ["Mo–O 1.95 Å, order 0.88"], "charges_e": ["Mo +0.58"], "dipole_D": 1.52, "symmetry_number": 1}, "CH3CHCH2": {"spin": "singlet", "reacting_bonds": ["H–C 1.10 Å, order 0.96"], "dipole_D": 0.39, "symmetry_number": 1}}, "reaction_enthalpy_at_298_K_kJ_mol": {"ωB97M-V": -15.8, "PW6B95-D3(BJ)": -7.6, "PBE0-D3(BJ)": -11.6, "r²SCAN-D4": -31.6, "range": "24.0 kJ/mol, 144% of their mean size", "signs": "agree"}, "of_which_zero_point_kJ_mol": -10.4, "reaction_entropy_at_298_K_J_mol_K": 53.2, "ωB97M-V_reaction_free_energy_at_1_bar_kJ_mol": {"100 °C": -35.2, "200 °C": -39.9, "300 °C": -44.5, "400 °C": -49.0}, "paths": [{"whole_spin": "singlet", "tries": 200, "path": "The lowest found. A lower one may exist.", "stages": [{"saddle_between": "the reactants' complex and the products' complex, by descents on the potential, whose saddle is like this one", "imaginary_mode_cm-1": "1192i", "enthalpy_over_the_free_reactants_at_298_K_kJ_mol": {"ωB97M-V": 70.4, "PW6B95-D3(BJ)": 68.6, "PBE0-D3(BJ)": 61.2, "r²SCAN-D4": 39.7, "range": "30.7 kJ/mol, 51% of their mean size", "signs": "agree"}, "of_which_zero_point_kJ_mol": -9.0, "entropy_at_298_K_J_mol_K": -158.8, "parting": ["Mo–C 2.58 Å, order 0.54; summed over that group's 3 donor atoms, 0.73", "H–O 1.25 Å, order 0.37"], "forming": ["Mo–O 2.18 Å, order 0.39", "H–C 1.33 Å, order 0.60"], "charge_on_the_first_reactants_atoms_e": 0.05, "structure_Å": "Mo 0.00 0.00 0.00; C -2.14 -1.16 -2.97; H -1.95 -0.43 -3.77; H -2.55 -2.11 -3.31; C -2.58 -0.65 -1.72; H -3.12 -1.36 -1.07; C -2.23 0.57 -1.16; H -1.91 1.37 -1.83; H -2.82 0.89 -0.30; C 0.73 0.27 2.15; H 1.81 0.28 2.32; H 0.19 -0.40 2.83; C 0.15 1.49 1.73; H 0.79 2.35 1.55; C -1.17 1.56 1.28; H -1.97 1.01 1.77; H -1.48 2.48 0.79; C 2.26 0.13 -0.37; H 2.97 -0.01 0.45; H 2.43 -0.55 -1.20; C 1.73 1.42 -0.56; H 2.02 2.18 0.17; C 0.63 1.69 -1.39; H 0.51 1.23 -2.37; H 0.17 2.68 -1.28; C 0.74 -2.09 0.57; H 1.34 -2.59 -0.20; H 1.19 -2.08 1.56; C -0.66 -2.11 0.39; H -1.05 -2.54 -0.53; C -1.49 -1.32 1.20; H -1.31 -1.22 2.27; H -2.55 -1.24 0.93; C 1.17 -1.20 -2.91; H 1.92 -1.96 -2.61; H 0.69 -1.56 -3.84; H 1.72 -0.27 -3.16; O 0.19 -1.02 -1.92; H -0.91 -1.25 -2.47"}]}], "rates": {"°C": [100, 200, 300, 400], "log10_rate_constant_cm3_per_molecule_and_s": {"ωB97M-V": [-24.2, -22.1, -20.7, -19.7], "PW6B95-D3(BJ)": [-23.9, -21.9, -20.6, -19.6], "PBE0-D3(BJ)": [-22.9, -21.1, -19.9, -19.0], "r²SCAN-D4": [-19.9, -18.7, -17.9, -17.3], "range": [4.3, 3.4, 2.8, 2.4]}, "ωB97M-V_log10_chance_per_collision": [-14.8, -12.8, -11.4, -10.4], "ωB97M-V_limited_at_300_°C_by": "a saddle", "ωB97M-V_tunnelling_factor_at_the_highest_saddle": [2.8, 1.8, 1.5, 1.3]}, "run_times": ["search over shapes, conformers and spins, with the learned potential OrbMol-v2, 2 runs (30 to 33 atoms): 248 to 312 s each on 16 vCPUs (AMD EPYC, Intel Xeon).", "ωB97X-D3(BJ) relaxations and vibrations, and single points in four functionals, in PySCF, 2 runs (30 to 33 atoms): 3,839 to 4,272 s each on 16 vCPUs (AMD EPYC).", "search over shapes, conformers and spins, with the learned potential OrbMol-v2, 2 runs (6 to 9 atoms): 12 to 29 s each on 4 vCPUs (AMD EPYC).", "ωB97X-D3(BJ) relaxations and vibrations, and single points in four functionals, in PySCF, 2 runs (6 to 9 atoms): 31 to 117 s each on 4 vCPUs (AMD EPYC).", "search for a reaction's path, with the learned potential OrbMol-v2, 2 runs (39 atoms): 2,141 to 3,831 s each on 16 vCPUs (AMD EPYC, Intel Xeon).", "ωB97X-D3(BJ) saddle search and vibrations, and single points in four functionals, in PySCF (39 atoms): 6,531 s on 16 vCPUs (AMD EPYC)."]}